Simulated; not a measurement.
{"series": "Solutes and the host's own atoms diffusing along the Σ5 (210)[001] symmetric tilt boundary of W (bcc)", "what_changes": "the moving element", "about": "These values are gathered from the members' own records, and the series may have further members that aren't given here. A pair of members is compared in the methods that have both. The methods disagree on it if two put it in opposite orders, each by more than any stated margin, and it's otherwise too close to tell if one is within that margin. Signs are counted likewise. A percentage is null where the mean size is within the margin. Agreement between methods doesn't show that they're right.", "quantities": [{"quantity": "activation energy in the easiest direction, in eV"}, {"quantity": "segregation energy of the lowest state, in eV (negative where it's bound)", "methods_and_checks": [{"for": ["H", "B", "C", "N", "O", "F", "Mg", "Al", "Si", "P", "S", "Cl", "Ti", "Ni", "Cu", "Mo", "Ru", "Ta", "Re"], "about": "r²SCAN forms and saddles in the DFT code, from a learned potential's search, with the other methods as single points on those structures, scaled to their own lattices. They're at 0 K, with one defect in a small periodic cell. Each activation energy counts from the lowest state in its own cell, so a boundary that binds the mover can have a higher one than the crystal and still carry more. H, B, C, N and O were made to travel only as interstitials. This sort missed its lab check, of activation energies in metals. Differences between guests in one metal were off by 0.41 eV, or 148% of their measured size. Differences between metals' self-diffusion were off by 0.50 eV, or 54% of their measured size. Most guests' measurements are of the triple product, which includes segregation, and were compared with the route's top over the guest in the perfect crystal. The median of three of our higher-energy boundaries stood for a polycrystal. Each was taken in its easiest direction, though a real polycrystal needs the harder ones too."}, {"for": ["Co"], "about": "r²SCAN forms and saddles in the DFT code, from a learned potential's search, with the other methods as single points on those structures, scaled to their own lattices. They're at 0 K, with one defect in a small periodic cell. Each activation energy counts from the lowest state in its own cell, so a boundary that binds the mover can have a higher one than the crystal and still carry more. H, B, C, N and O were made to travel only as interstitials. This sort missed its lab check, of activation energies in metals. Differences between guests in one metal were off by 0.41 eV, or 148% of their measured size. Differences between metals' self-diffusion were off by 0.50 eV, or 54% of their measured size. Most guests' measurements are of the triple product, which includes segregation, and were compared with the route's top over the guest in the perfect crystal. The median of three of our higher-energy boundaries stood for a polycrystal. Each was taken in its easiest direction, though a real polycrystal needs the harder ones too."}], "agreement": {"margin": 0.05, "PBEsol against r²SCAN": {"on_each_pair's_order": {"agree": 178, "disagree": 4, "too_close_to_tell": 8}, "mean_difference": 0.122, "mean_absolute_difference_as_percent_of_the_mean_size": 8.5}, "RPBE against r²SCAN": {"on_each_pair's_order": {"agree": 182, "disagree": 1, "too_close_to_tell": 7}, "mean_difference": 0.169, "mean_absolute_difference_as_percent_of_the_mean_size": 9.4}}}, {"quantity": "activation energy in the easiest direction less the perfect crystal's, in eV"}, {"quantity": "activation energy of that mover's dilute flux in the easiest direction less the perfect crystal's, in eV (with the segregation energy counted)"}]}